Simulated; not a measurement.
{"material": "P6₃mc CdS(10-10) on Pnma SrGd₂O₄(100)", "family": "junctions of semiconductors and insulators", "design": {"substrate": "SrGd2O4", "film": "CdS", "fit": 1}, "method": "One abrupt interface between two stoichiometric slabs in vacuum, at 0 K, with the film strained to the substrate. Indices are on the axes of each space group's standard setting. Each crystal was relaxed beforehand in r²SCAN+rVV10 in VASP. The learned potential PET-MAD ranked its faces and endings, and with D3 chose the arrangement, and but for magnetic metals and some other magnets set the film's thinning and inner displacements and each slab's far face, which DFT holds as they are. r²SCAN+rVV10 in our DFT code (PAW, 480 eV, dipole correction) relaxed up to 6 Å on each side of the interface, and the same atoms of each slab alone, for up to three pairs of endings. The values are those of the pair with the highest work of separation less the cost of its two cuts, which is the potential's less what the bare slabs gain in DFT. Band edges are those of the unstrained bulk crystals in HSE06, plus any spin–orbit shift from r²SCAN in VASP, lined up by the atoms' potentials in each slab's middle, and followed to the interface along any field there.", "check_against_measurements": {"summary": "The valence offsets were compared with published measurements on 103 pairs, whatever face was measured, and the conduction offsets on 40, many of them derived from measured gaps. They were 0.91 and 0.93 eV off (root mean square). Half of the valence offsets were within 0.38 eV, but 19 missed by over 1 eV, and the worst by 3.9 eV. Sorted afterwards, those with a face that is said to be made neutral by a partly filled plane, or with a warning of a field, did no better than predicting no change, and those with a gap of over 6 eV were about 1.2 eV off. The work and the dipole are unchecked. About a fifth of the library was added after this comparison: most of its magnets, ordered alloys and semimetals, every crystal of over 24 atoms, and those with Pr, Nd or a noble gas.", "properties": {"valence offset": {"bar": "missed, with a mean error in a change of 0.92 eV, against a bar of 0.35 and 1.76 for predicting no change", "least_change_taken_as_resolved": "0.95 eV"}, "conduction offset": {"bar": "missed, with a mean error in a change of 0.70 eV, against a bar of 0.35 and 1.42 for predicting no change", "least_change_taken_as_resolved": "0.95 eV"}}}, "known_limit": "Where our DFT code holds a lanthanide's 4f shell in the core, it uses pslibrary's PAW files with an added f projector. That projector was set by agreement with VASP, so a repeat in VASP isn't wholly independent.", "warnings": ["The 4f electrons of Gd are held in the core, as for a trivalent atom, by pslibrary's PAW files with an added f projector that was set by agreement with VASP.", "Only those faces of SrGd₂O₄ that have small cells were tried, so it may have one of lower energy.", "Nothing tests how far the two crystals would react in time, or whether this interface could be grown. Other faces, endings or oxygen contents can give very different values."], "caution": "Some of these results are doubtful; see the notes after them.", "substrate": {"formula": "SrGd2O4", "space_group": "Pnma", "lattice_lengths_A": [10.054, 3.45, 11.98], "face": "(100)", "cells_in_the_ending": 1, "outer_planes_before_relaxing": "Sr, O at 0.4 Å, O at 1.2 Å, Gd₂O at 1.7 Å (the cut goes through a plane of Sr₂, and leaves it partly filled, with Sr)", "on_the_relaxed_bare_face": "each element's outermost atom lies at a depth of 0.0 Å for Sr, 0.2 Å for O and 1.4 Å for Gd", "hse06_gap_eV": 5.09, "r2scan_rvv10_gap_without_spin_orbit_coupling_eV": 4.07, "spin_orbit_coupling_included": true, "bare_ionisation_energy_eV": 4.86, "bare_electron_affinity_eV": -0.23}, "film": {"formula": "CdS", "space_group": "P6_3mc", "lattice_lengths_A": [4.149, 4.149, 6.761], "face": "(10-10)", "cells_in_the_ending": 1, "outer_planes_before_relaxing": "CdS, CdS at 1.2 Å", "on_the_relaxed_bare_face": "each element's outermost atom lies at a depth of 0.0 Å for S and 0.8 Å for Cd", "note": "The lattice lengths are the unstrained crystal's, and the bare levels the strained film's.", "hse06_gap_eV": 2.19, "r2scan_rvv10_gap_without_spin_orbit_coupling_eV": 1.59, "spin_orbit_coupling_included": true, "bare_ionisation_energy_eV": 6.76, "bare_electron_affinity_eV": 4.57}, "fit": "3 cells of CdS(10-10) on 2 of SrGd₂O₄(100), with [0001] along [010], in 82.7 Å² and 184 atoms; the film is strained by +2.1% and −3.8% in the plane and +1.2% along its normal", "values": {"valence_offset_eV": -0.43, "conduction_offset_eV": -3.33, "work_of_separation_J_per_m2": 0.55, "shortest_distance_across_A": 2.13, "interface_dipole_eV": 1.47, "alignment": "staggered (type II), with the lower conduction edge in CdS and the higher valence edge in SrGd₂O₄"}, "standard_errors": {}, "definitions": {"valence_offset_eV": "The film's valence edge less the substrate's.", "conduction_offset_eV": "The film's conduction edge less the substrate's.", "work_of_separation_J_per_m2": "The energy to part the interface into two relaxed slabs, with the film still strained.", "shortest_distance_across_A": "The shortest distance between an atom of the substrate and one of the film.", "interface_dipole_eV": "How far joining raises the film's levels against the substrate's, from where a common vacuum level puts them."}, "search": ["the learned potential PET-MAD, with D3's dispersion, relaxed 32 placings, and has a work of separation of 0.65 J/m² for this one", "SrGd₂O₄ ends, before relaxing and in one cell of its face, in Sr, O at 0.4 Å, O at 1.2 Å, Gd₂O at 1.7 Å (the cut goes through a plane of Sr₂, and leaves it partly filled, with Sr)", "CdS ends, before relaxing and in one cell of its face, in CdS, CdS at 1.2 Å", "the potential has no spin, and was given Y in place of Gd"], "other_endings": [], "bonding": "shortest distance across 2.13 Å (Cd–O, the film's atom first); contacts within 1.17 times their covalent radii and 0.7 Å of both atoms' shortest: Cd–O 1.2 per nm² at 2.13 Å, S–Sr 3.6 per nm² at 3.00–3.22 Å, Cd–Sr 1.2 per nm² at 3.87 Å", "structure": {"cell_A": [[6.901, 0.0, 0.0], [0.0, 11.98, 0.0], [0.0, 0.0, 56.0]], "symbols": "Sr O O Gd Gd O O O O Gd Gd O O Sr Sr O O Gd Gd O O O O Gd Gd O O Sr Sr O O Gd Gd O O O O Gd Gd O O Sr Sr O O Gd Gd O O O O Gd Gd O O Sr Sr O O Gd Gd O O O O Gd Gd O O Sr Sr O O Gd Gd O O O O Gd Gd O O Sr Sr O O Gd Gd O O O O Gd Gd O O Sr Sr O O Gd Gd O O O O Gd Gd O O Sr Cd S Cd S Cd S Cd S Cd S Cd S Cd S Cd S Cd S Cd S Cd S Cd S Cd S Cd S Cd S Cd S Cd S Cd S Cd S Cd S Cd S Cd S Cd S Cd S Cd S Cd S Cd S Cd S Cd S Cd S Cd S Cd S Cd S Cd S Cd S Cd S", "substrate_atoms": 112, "positions_from_the_learned_potential_A": [[0.87, 7.94, 7.43], [2.59, 9.64, 7.66], [2.59, 6.23, 8.34], [0.86, 10.69, 8.87], [0.86, 4.71, 9.07], [0.86, 0.87, 9.05], [2.59, 3.56, 9.66], [0.86, 8.55, 9.85], [2.59, 11.01, 10.42], [2.59, 7.38, 10.48], [2.59, 1.35, 10.31], [0.86, 5.79, 10.94], [0.86, 2.15, 11.83], [2.59, 4.11, 12.22], [0.86, 10.27, 12.17], [2.59, 8.07, 12.56], [2.59, 11.76, 13.37], [0.86, 7.32, 13.85], [0.86, 1.35, 13.93], [0.86, 5.04, 13.95], [2.59, 2.6, 14.57], [0.86, 9.38, 14.79], [2.59, 6.94, 15.41], [2.59, 10.63, 15.43], [2.59, 4.66, 15.51], [0.86, 0.22, 15.99], [0.86, 3.84, 16.83], [0.86, 7.78, 17.19], [2.59, 1.79, 17.19], [2.59, 9.83, 17.55], [2.59, 6.21, 18.39], [0.86, 10.65, 18.87], [0.86, 4.64, 18.96], [0.86, 0.95, 18.98], [2.59, 3.39, 19.6], [0.86, 8.59, 19.81], [2.59, 11.03, 20.43], [2.59, 7.34, 20.45], [2.59, 1.33, 20.54], [0.86, 5.77, 21.02], [0.87, 2.08, 21.81], [2.59, 4.27, 22.22], [0.87, 10.11, 22.2], [2.59, 8.14, 22.55], [2.59, 11.76, 23.5], [0.86, 7.36, 24.08], [0.87, 1.4, 23.92], [0.87, 5.04, 23.93], [2.62, 2.58, 24.53], [0.88, 9.54, 24.76], [2.58, 6.85, 25.33], [2.57, 10.69, 25.42], [2.55, 4.7, 25.5], [0.82, 0.27, 25.93], [0.83, 3.69, 26.57], [2.57, 1.87, 26.99], [4.32, 7.94, 7.43], [6.04, 9.64, 7.66], [6.04, 6.23, 8.34], [4.31, 10.69, 8.87], [4.31, 4.71, 9.07], [4.31, 0.87, 9.05], [6.04, 3.56, 9.66], [4.31, 8.55, 9.85], [6.04, 11.01, 10.42], [6.04, 7.38, 10.48], [6.04, 1.35, 10.31], [4.31, 5.79, 10.94], [4.31, 2.15, 11.83], [6.04, 4.11, 12.22], [4.31, 10.27, 12.17], [6.04, 8.07, 12.56], [6.04, 11.76, 13.37], [4.31, 7.32, 13.85], [4.31, 1.35, 13.93], [4.31, 5.04, 13.95], [6.04, 2.6, 14.57], [4.31, 9.38, 14.79], [6.04, 6.94, 15.41], [6.04, 10.63, 15.43], [6.04, 4.66, 15.51], [4.31, 0.22, 15.99], [4.31, 3.84, 16.83], [4.31, 7.78, 17.19], [6.04, 1.79, 17.19], [6.04, 9.83, 17.55], [6.04, 6.21, 18.39], [4.31, 10.65, 18.87], [4.31, 4.64, 18.96], [4.31, 0.95, 18.98], [6.04, 3.39, 19.6], [4.31, 8.59, 19.81], [6.04, 11.03, 20.43], [6.04, 7.34, 20.45], [6.04, 1.33, 20.54], [4.31, 5.77, 21.02], [4.31, 2.07, 21.81], [6.03, 4.26, 22.21], [4.3, 10.1, 22.2], [6.04, 8.14, 22.56], [6.03, 11.76, 23.42], [4.31, 7.34, 24.09], [4.31, 1.36, 23.91], [4.3, 5.02, 23.97], [6.01, 2.58, 24.49], [4.29, 9.55, 24.76], [6.04, 6.86, 25.35], [6.04, 10.71, 25.31], [6.06, 4.69, 25.47], [4.37, 0.25, 26.05], [4.38, 3.72, 26.87], [6.14, 1.88, 27.01], [0.74, 11.44, 47.78], [5.38, 11.44, 48.57], [4.65, 9.45, 47.26], [2.06, 9.45, 47.09], [1.19, 1.46, 44.69], [5.56, 1.46, 44.83], [4.7, 11.44, 43.52], [2.15, 11.44, 43.5], [1.25, 11.43, 41.13], [5.61, 11.45, 41.16], [4.7, 9.44, 39.89], [2.15, 9.45, 39.86], [1.25, 1.45, 37.5], [5.61, 1.46, 37.52], [4.7, 11.44, 36.25], [2.15, 11.44, 36.23], [1.25, 11.43, 33.86], [5.61, 11.45, 33.88], [4.65, 9.44, 32.71], [2.11, 9.44, 32.51], [1.12, 1.24, 30.45], [5.5, 1.61, 30.1], [4.26, 11.49, 29.65], [1.97, 11.4, 28.83], [0.74, 3.46, 47.78], [5.38, 3.45, 48.57], [4.65, 1.46, 47.26], [2.06, 1.46, 47.09], [1.19, 5.45, 44.69], [5.56, 5.45, 44.83], [4.7, 3.45, 43.52], [2.15, 3.46, 43.5], [1.25, 3.45, 41.13], [5.61, 3.46, 41.16], [4.7, 1.45, 39.89], [2.15, 1.46, 39.86], [1.25, 5.44, 37.5], [5.61, 5.46, 37.52], [4.7, 3.45, 36.25], [2.15, 3.46, 36.23], [1.25, 3.45, 33.86], [5.61, 3.46, 33.88], [4.74, 1.49, 32.61], [2.2, 1.41, 32.68], [1.23, 5.57, 30.16], [5.58, 5.64, 30.34], [4.36, 3.97, 29.03], [2.02, 3.34, 29.47], [0.74, 7.45, 47.78], [5.38, 7.45, 48.57], [4.65, 5.45, 47.26], [2.06, 5.45, 47.09], [1.19, 9.44, 44.69], [5.56, 9.44, 44.83], [4.7, 7.44, 43.52], [2.15, 7.45, 43.5], [1.25, 7.44, 41.13], [5.61, 7.45, 41.16], [4.7, 5.45, 39.89], [2.15, 5.45, 39.86], [1.25, 9.44, 37.5], [5.61, 9.45, 37.52], [4.7, 7.44, 36.25], [2.15, 7.45, 36.23], [1.25, 7.44, 33.86], [5.61, 7.45, 33.88], [4.62, 5.45, 32.7], [2.11, 5.47, 32.58], [1.23, 9.29, 30.12], [5.57, 9.51, 30.28], [4.26, 7.56, 29.48], [2.01, 7.42, 28.65]], "relaxed_positions_A": [[0.87, 7.94, 7.43], [2.59, 9.64, 7.66], [2.59, 6.23, 8.34], [0.86, 10.69, 8.87], [0.86, 4.71, 9.07], [0.86, 0.87, 9.05], [2.59, 3.56, 9.66], [0.86, 8.55, 9.85], [2.59, 11.01, 10.42], [2.59, 7.38, 10.48], [2.59, 1.35, 10.31], [0.86, 5.79, 10.94], [0.86, 2.15, 11.83], [2.59, 4.11, 12.22], [0.86, 10.27, 12.17], [2.59, 8.07, 12.56], [2.59, 11.76, 13.37], [0.86, 7.32, 13.85], [0.86, 1.35, 13.93], [0.86, 5.04, 13.95], [2.59, 2.6, 14.57], [0.86, 9.38, 14.79], [2.59, 6.94, 15.41], [2.59, 10.63, 15.43], [2.59, 4.66, 15.51], [0.86, 0.22, 15.99], [0.86, 3.84, 16.83], [0.86, 7.78, 17.19], [2.59, 1.79, 17.19], [2.59, 9.83, 17.55], [2.59, 6.21, 18.39], [0.86, 10.65, 18.87], [0.86, 4.64, 18.96], [0.86, 0.95, 18.98], [2.59, 3.39, 19.6], [0.86, 8.59, 19.81], [2.59, 11.03, 20.43], [2.59, 7.34, 20.45], [2.59, 1.33, 20.54], [0.86, 5.77, 21.02], [0.87, 2.14, 21.85], [2.6, 4.27, 22.22], [0.87, 10.11, 22.2], [2.59, 8.16, 22.58], [2.59, 11.74, 23.53], [0.87, 7.35, 24.08], [0.88, 1.39, 23.95], [0.87, 5.0, 23.99], [2.63, 2.55, 24.65], [0.88, 9.52, 24.77], [2.59, 6.87, 25.38], [2.58, 10.66, 25.47], [2.56, 4.7, 25.57], [0.83, 0.27, 26.01], [0.84, 3.7, 26.72], [2.56, 1.86, 27.05], [4.32, 7.94, 7.43], [6.04, 9.64, 7.66], [6.04, 6.23, 8.34], [4.31, 10.69, 8.87], [4.31, 4.71, 9.07], [4.31, 0.87, 9.05], [6.04, 3.56, 9.66], [4.31, 8.55, 9.85], [6.04, 11.01, 10.42], [6.04, 7.38, 10.48], [6.04, 1.35, 10.31], [4.31, 5.79, 10.94], [4.31, 2.15, 11.83], [6.04, 4.11, 12.22], [4.31, 10.27, 12.17], [6.04, 8.07, 12.56], [6.04, 11.76, 13.37], [4.31, 7.32, 13.85], [4.31, 1.35, 13.93], [4.31, 5.04, 13.95], [6.04, 2.6, 14.57], [4.31, 9.38, 14.79], [6.04, 6.94, 15.41], [6.04, 10.63, 15.43], [6.04, 4.66, 15.51], [4.31, 0.22, 15.99], [4.31, 3.84, 16.83], [4.31, 7.78, 17.19], [6.04, 1.79, 17.19], [6.04, 9.83, 17.55], [6.04, 6.21, 18.39], [4.31, 10.65, 18.87], [4.31, 4.64, 18.96], [4.31, 0.95, 18.98], [6.04, 3.39, 19.6], [4.31, 8.59, 19.81], [6.04, 11.03, 20.43], [6.04, 7.34, 20.45], [6.04, 1.33, 20.54], [4.31, 5.77, 21.02], [4.31, 2.13, 21.87], [6.04, 4.26, 22.22], [4.31, 10.1, 22.2], [6.04, 8.18, 22.58], [6.04, 11.73, 23.47], [4.31, 7.33, 24.08], [4.32, 1.34, 23.94], [4.31, 4.99, 24.01], [6.02, 2.55, 24.63], [4.3, 9.53, 24.77], [6.04, 6.89, 25.42], [6.05, 10.66, 25.38], [6.07, 4.69, 25.55], [4.36, 0.22, 26.2], [4.38, 3.71, 26.98], [6.14, 1.84, 27.03], [0.66, 11.44, 47.84], [5.3, 11.44, 48.63], [4.57, 9.44, 47.32], [1.98, 9.44, 47.15], [1.11, 1.45, 44.75], [5.48, 1.45, 44.89], [4.63, 11.43, 43.59], [2.08, 11.44, 43.56], [1.18, 11.43, 41.19], [5.53, 11.44, 41.22], [4.63, 9.44, 39.95], [2.08, 9.44, 39.93], [1.18, 1.44, 37.56], [5.53, 1.46, 37.58], [4.63, 11.43, 36.31], [2.08, 11.44, 36.29], [1.18, 11.43, 33.92], [5.53, 11.44, 33.94], [4.61, 9.44, 32.71], [2.06, 9.43, 32.6], [1.1, 1.2, 30.52], [5.5, 1.59, 30.17], [4.28, 11.51, 29.51], [1.93, 11.37, 28.93], [0.66, 3.45, 47.84], [5.3, 3.45, 48.63], [4.57, 1.45, 47.32], [1.98, 1.45, 47.15], [1.11, 5.44, 44.75], [5.48, 5.44, 44.89], [4.63, 3.44, 43.59], [2.08, 3.45, 43.56], [1.18, 3.44, 41.19], [5.53, 3.45, 41.22], [4.63, 1.45, 39.95], [2.08, 1.45, 39.93], [1.18, 5.44, 37.56], [5.53, 5.45, 37.58], [4.63, 3.44, 36.31], [2.08, 3.45, 36.29], [1.18, 3.44, 33.92], [5.53, 3.45, 33.94], [4.67, 1.48, 32.63], [2.14, 1.41, 32.79], [1.21, 5.5, 30.16], [5.57, 5.66, 30.41], [4.44, 3.92, 29.1], [2.12, 3.28, 29.65], [0.66, 7.44, 47.84], [5.3, 7.44, 48.63], [4.57, 5.45, 47.32], [1.98, 5.45, 47.15], [1.11, 9.44, 44.75], [5.48, 9.44, 44.89], [4.63, 7.44, 43.59], [2.08, 7.44, 43.56], [1.18, 7.43, 41.19], [5.53, 7.45, 41.22], [4.63, 5.44, 39.95], [2.08, 5.45, 39.93], [1.18, 9.43, 37.56], [5.53, 9.44, 37.58], [4.63, 7.44, 36.31], [2.08, 7.44, 36.29], [1.18, 7.43, 33.92], [5.53, 7.45, 33.94], [4.54, 5.44, 32.74], [2.03, 5.46, 32.65], [1.21, 9.27, 30.2], [5.53, 9.51, 30.28], [4.25, 7.53, 29.44], [1.95, 7.41, 28.71]], "largest_force_eV_per_A": 0.052}, "notes_on_the_results": {"warnings": ["SrGd₂O₄'s bare levels, and so the dipole, are those of its partly filled plane, and may be far from a real surface's. So may the line-up, where the crystals hardly bond."]}, "run_times": ["structure search with the learned potential PET-MAD and D3 (184 atoms): 343 s on 16 vCPUs (AMD EPYC).", "r²SCAN+rVV10 potentials and edges of a bulk crystal in our DFT code (28 atoms): 7 s on 16 vCPUs (AMD EPYC).", "HSE06 band edges of a bulk crystal in our DFT code (28 atoms): 85 s on 60 vCPUs (AMD EPYC).", "r²SCAN+rVV10 potentials and edges of a bulk crystal in our DFT code (4 atoms): 5 s on 16 vCPUs (Intel Xeon).", "HSE06 band edges of a bulk crystal in our DFT code (4 atoms): 23 s on 16 vCPUs (Intel Xeon).", "r²SCAN+rVV10 relaxation of a slab in our DFT code, 3 runs (112 to 184 atoms): 460 to 8,680 s each on 16 vCPUs (AMD EPYC, Intel Xeon).", "r²SCAN+rVV10 single point of a slab in our DFT code, 2 runs (112 to 184 atoms): 247 to 3,532 s each on 16 vCPUs (AMD EPYC, Intel Xeon).", "r²SCAN+rVV10 relaxation of a slab in our DFT code (72 atoms): 33 s on 16 vCPUs (Intel Xeon).", "r²SCAN+rVV10 single point of a slab in our DFT code (72 atoms): 54 s on 16 vCPUs (Intel Xeon)."]}